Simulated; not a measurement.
{"material": "Fm-3m Ir(100) on P4/nmm PrOCl(001)", "family": "metals on semiconductors and insulators", "design": {"substrate": "PrOCl", "film": "Ir", "fit": 1}, "method": "One abrupt interface between two stoichiometric slabs in vacuum, at 0 K, with the film strained to the substrate. Indices are on the axes of each space group's standard setting. Each crystal was relaxed beforehand in r²SCAN+rVV10 in VASP. The learned potential PET-MAD ranked its faces and endings, and with D3 chose the arrangement, and but for magnetic metals and some other magnets set the film's thinning and inner displacements and each slab's far face, which DFT holds as they are. r²SCAN+rVV10 in our DFT code (PAW, 480 eV, dipole correction) relaxed up to 6 Å on each side of the interface, and the same atoms of each slab alone, for up to three pairs of endings. The values are those of the pair with the highest work of separation less the cost of its two cuts, which is the potential's less what the bare slabs gain in DFT. Band edges are those of the unstrained bulk crystals in HSE06, plus any spin–orbit shift from r²SCAN in VASP, lined up by the atoms' potentials in each slab's middle, and followed to the interface along any field there.", "check_against_measurements": {"summary": "The barriers were compared with published measurements on 249 pairs, whatever face was measured and with a pair's two barriers related by its measured gap, and were 0.45 eV off for electrons and 0.53 for holes (root mean square), with the largest misses on wide gaps. Their differences between two substrates under one metal beat predicting none, though for electrons only narrowly without the gaps of over 5 eV, but those between two metals on one substrate didn't: they were 0.44 eV off against 0.38, though 70% of those measured at 0.2 eV or more had the right sign. The works were compared with those of 62 pairs, mostly from liquid drops on ceramics or glass and then raised by 28% (the median by which the solid metals' calculated surface energies exceed their liquids' measured surface tensions), and were 0.76 J/m² too high on average, most of all on nitrides, SiC and diamond, and their differences were worse than predicting none (1.04 against 0.54 J/m²). The dipole is unchecked. Where two metals' barriers were calculated to differ by 0.65 eV or more, the measured difference was typically a third of that, so a ranking of metals is the calculation's, and may not hold in real contacts. The 25 electron barriers that were calculated at 0.6 eV or less, with 1.5 eV or more for holes, were 0.5 eV too low on average. About a fifth of the library was added after this comparison: most of its magnets, ordered alloys and semimetals, every crystal of over 24 atoms, and those with Pr, Nd or a noble gas. Eleven electron barriers with those metals, seven of them Cr's, were then 0.77 eV off, or 0.43 without Cr on BN, which was 2.2 eV too low. Three more were stopped unfinished.", "properties": {"electron barrier": {"bar": "missed, with an error in a change of substrate of 0.63 eV, against a bar of 0.40 and 1.31 for predicting no change", "least_change_taken_as_resolved": "0.65 eV"}, "hole barrier": {"bar": "missed, with an error in a change of substrate of 0.80 eV, against a bar of 0.40 and 1.71 for predicting no change", "least_change_taken_as_resolved": "0.8 eV"}}, "failed": {"a barrier's change between two metals on one substrate": "an error of 0.44 eV, against a bar of 0.40 and 0.38 for predicting no change", "work of separation": "an error in a change of 1.04 J/m², against a bar of 0.45 and 0.54 for predicting no change"}}, "known_limit": "Against measurements of liquid metals on crystals with a gap, this method's works of separation did worse than predicting no change. They are those of ideal, clean faces, and can be many times the measured ones, above all on diamond, SiC and nitrides.", "warnings": ["The 4f electrons of Pr are held in the core, as for a trivalent atom, by pslibrary's PAW files with an added f projector that was set by agreement with VASP.", "In real PrOCl, 4f levels can lie inside this gap, which may then be narrower by over 1 eV, with a higher valence edge, and neither code has them.", "Nothing tests how far the two crystals would react in time, or whether this interface could be grown. Other faces, endings or oxygen contents can give very different values."], "substrate": {"formula": "PrOCl", "space_group": "P4/nmm", "lattice_lengths_A": [4.068, 4.068, 6.804], "face": "(001)", "cells_in_the_ending": 1, "outer_planes_before_relaxing": "Cl, Pr at 1.3 Å, O₂ at 2.5 Å", "on_the_relaxed_bare_face": "each element's outermost atom lies at a depth of 0.0 Å for Cl, 1.4 Å for Pr and 2.6 Å for O", "hse06_gap_eV": 5.89, "r2scan_rvv10_gap_without_spin_orbit_coupling_eV": 4.99, "spin_orbit_coupling_included": true, "bare_ionisation_energy_eV": 7.98, "bare_electron_affinity_eV": 2.09}, "film": {"formula": "Ir", "space_group": "Fm-3m", "lattice_lengths_A": [3.833, 3.833, 3.833], "face": "(100)", "cells_in_the_ending": 1, "outer_planes_before_relaxing": "Ir, Ir at 1.9 Å", "note": "The lattice lengths are the unstrained crystal's, and the bare levels the strained film's.", "bare_work_function_eV": 5.71}, "fit": "9 cells of Ir(100) on 4 of PrOCl(001), with [01-1] along [100], in 66.2 Å² and 135 atoms; the film is strained by +0.1% and +0.1% in the plane and +0.0% along its normal", "values": {"electron_barrier_eV": 2.65, "hole_barrier_eV": 3.25, "work_of_separation_J_per_m2": 0.78, "shortest_distance_across_A": 2.42, "interface_dipole_eV": 0.97}, "standard_errors": {}, "definitions": {"electron_barrier_eV": "The substrate's conduction edge less the Fermi level.", "hole_barrier_eV": "The Fermi level less the substrate's valence edge.", "work_of_separation_J_per_m2": "The energy to part the interface into two relaxed slabs, with the film still strained.", "shortest_distance_across_A": "The shortest distance between an atom of the substrate and one of the film.", "interface_dipole_eV": "How far joining raises the film's levels against the substrate's, from where a common vacuum level puts them."}, "search": ["the learned potential PET-MAD, with D3's dispersion, relaxed 32 placings, and has a work of separation of 0.67 J/m² for this one", "PrOCl ends, before relaxing and in one cell of its face, in Cl, Pr at 1.3 Å, O₂ at 2.5 Å", "the potential has no spin, and was given La in place of Pr"], "other_endings": [], "bonding": "shortest distance across 2.42 Å (Ir–Cl, the film's atom first); contacts within 1.17 times their covalent radii and 0.7 Å of both atoms' shortest: Ir–Cl 6.0 per nm² at 2.42 Å, Ir–Pr 7.6 per nm² at 3.44–3.82 Å", "structure": {"cell_A": [[8.136, 0.0, 0.0], [0.0, 8.136, 0.0], [0.0, 0.0, 46.08]], "symbols": "Cl Pr O O Pr Cl Cl Pr O O Pr Cl Cl Pr O O Pr Cl Cl Pr O O Pr Cl Cl Pr O O Pr Cl Cl Pr O O Pr Cl Cl Pr O O Pr Cl Cl Pr O O Pr Cl Cl Pr O O Pr Cl Cl Pr O O Pr Cl Cl Pr O O Pr Cl Cl Pr O O Pr Cl Ir Ir Ir Ir Ir Ir Ir Ir Ir Ir Ir Ir Ir Ir Ir Ir Ir Ir Ir Ir Ir Ir Ir Ir Ir Ir Ir Ir Ir Ir Ir Ir Ir Ir Ir Ir Ir Ir Ir Ir Ir Ir Ir Ir Ir Ir Ir Ir Ir Ir Ir Ir Ir Ir Ir Ir Ir Ir Ir Ir Ir Ir Ir", "substrate_atoms": 72, "positions_from_the_learned_potential_A": [[2.03, 0.0, 6.77], [0.0, 2.03, 8.19], [0.01, 0.0, 9.42], [2.04, 2.03, 9.42], [2.04, 0.0, 10.64], [0.0, 2.03, 12.01], [2.03, 0.0, 13.76], [0.0, 2.03, 15.09], [0.0, 0.0, 16.29], [2.03, 2.03, 16.29], [2.03, 0.0, 17.49], [0.0, 2.03, 18.82], [2.03, 0.0, 20.57], [8.12, 2.05, 21.94], [8.12, 8.13, 23.1], [2.04, 2.06, 23.1], [2.04, 0.0, 24.29], [0.14, 1.9, 25.59], [2.03, 4.07, 6.77], [0.0, 6.1, 8.19], [0.01, 4.07, 9.42], [2.04, 6.1, 9.42], [2.04, 4.07, 10.64], [0.0, 6.1, 12.01], [2.03, 4.07, 13.76], [0.0, 6.1, 15.09], [0.0, 4.07, 16.29], [2.03, 6.1, 16.29], [2.03, 4.07, 17.49], [0.0, 6.1, 18.82], [2.03, 4.07, 20.57], [8.12, 6.08, 21.94], [8.13, 4.07, 23.23], [2.04, 6.08, 23.1], [2.04, 4.07, 24.41], [0.14, 6.24, 25.59], [6.1, 0.0, 6.77], [4.07, 2.03, 8.19], [4.07, 0.0, 9.42], [6.11, 2.03, 9.42], [6.1, 0.0, 10.64], [4.07, 2.03, 12.01], [6.1, 0.0, 13.76], [4.07, 2.03, 15.09], [4.07, 0.0, 16.29], [6.1, 2.03, 16.29], [6.1, 0.0, 17.49], [4.07, 2.03, 18.82], [6.1, 0.0, 20.57], [4.09, 2.05, 21.94], [4.1, 0.0, 23.1], [6.11, 2.05, 23.23], [6.11, 0.0, 24.41], [3.94, 1.91, 25.58], [6.1, 4.07, 6.77], [4.07, 6.1, 8.19], [4.07, 4.07, 9.42], [6.11, 6.1, 9.42], [6.1, 4.07, 10.64], [4.07, 6.1, 12.01], [6.1, 4.07, 13.76], [4.07, 6.1, 15.09], [4.07, 4.07, 16.29], [6.1, 6.1, 16.29], [6.1, 4.07, 17.49], [4.07, 6.1, 18.82], [6.1, 4.07, 20.57], [4.09, 6.08, 21.94], [4.09, 4.07, 23.23], [6.11, 6.09, 23.23], [6.11, 4.07, 24.49], [3.94, 6.24, 25.59], [3.42, 4.08, 39.31], [4.78, 2.73, 37.49], [3.42, 4.09, 35.56], [4.77, 2.73, 33.63], [3.41, 4.09, 31.71], [4.77, 2.73, 29.8], [3.4, 4.08, 27.98], [6.13, 4.08, 39.31], [7.49, 2.73, 37.49], [6.13, 4.09, 35.56], [7.49, 2.73, 33.63], [6.13, 4.09, 31.7], [7.49, 2.73, 29.8], [6.13, 4.08, 27.94], [0.71, 4.08, 39.31], [2.06, 2.73, 37.49], [0.71, 4.09, 35.56], [2.06, 2.73, 33.63], [0.72, 4.09, 31.7], [2.06, 2.7, 29.78], [0.73, 4.08, 27.98], [3.42, 1.37, 39.31], [4.78, 0.02, 37.49], [3.42, 1.38, 35.56], [4.77, 0.02, 33.63], [3.41, 1.37, 31.71], [4.74, 0.02, 29.79], [3.44, 1.38, 27.89], [6.13, 1.37, 39.31], [7.49, 0.02, 37.49], [6.13, 1.38, 35.56], [7.49, 0.02, 33.63], [6.13, 1.37, 31.7], [7.52, 0.02, 29.79], [6.13, 1.35, 27.98], [0.71, 1.37, 39.31], [2.06, 0.02, 37.49], [0.71, 1.38, 35.56], [2.06, 0.02, 33.63], [0.71, 1.37, 31.71], [2.06, 0.02, 29.68], [0.69, 1.38, 27.88], [3.42, 6.8, 39.31], [4.78, 5.44, 37.49], [3.42, 6.8, 35.56], [4.77, 5.45, 33.63], [3.41, 6.8, 31.71], [4.77, 5.44, 29.8], [3.44, 6.78, 27.89], [6.13, 6.8, 39.31], [7.49, 5.44, 37.49], [6.13, 6.8, 35.56], [7.49, 5.45, 33.63], [6.13, 6.81, 31.7], [7.49, 5.44, 29.8], [6.13, 6.82, 27.98], [0.71, 6.8, 39.31], [2.06, 5.44, 37.49], [0.71, 6.8, 35.56], [2.06, 5.45, 33.63], [0.71, 6.8, 31.71], [2.06, 5.47, 29.79], [0.7, 6.78, 27.88]], "relaxed_positions_A": [[2.03, 0.0, 6.77], [0.0, 2.03, 8.19], [0.01, 0.0, 9.42], [2.04, 2.03, 9.42], [2.04, 0.0, 10.64], [0.0, 2.03, 12.01], [2.03, 0.0, 13.76], [0.0, 2.03, 15.09], [0.0, 0.0, 16.29], [2.03, 2.03, 16.29], [2.03, 0.0, 17.49], [0.0, 2.03, 18.82], [2.03, 0.0, 20.57], [8.12, 2.06, 21.9], [8.11, 8.14, 23.04], [2.04, 2.06, 23.04], [2.04, 0.0, 24.21], [0.16, 1.88, 25.52], [2.03, 4.07, 6.77], [0.0, 6.1, 8.19], [0.01, 4.07, 9.42], [2.04, 6.1, 9.42], [2.04, 4.07, 10.64], [0.0, 6.1, 12.01], [2.03, 4.07, 13.76], [0.0, 6.1, 15.09], [0.0, 4.07, 16.29], [2.03, 6.1, 16.29], [2.03, 4.07, 17.49], [0.0, 6.1, 18.82], [2.03, 4.07, 20.57], [8.12, 6.08, 21.9], [8.12, 4.07, 23.18], [2.04, 6.08, 23.04], [2.04, 4.07, 24.34], [0.16, 6.26, 25.52], [6.1, 0.0, 6.77], [4.07, 2.03, 8.19], [4.07, 0.0, 9.42], [6.11, 2.03, 9.42], [6.1, 0.0, 10.64], [4.07, 2.03, 12.01], [6.1, 0.0, 13.76], [4.07, 2.03, 15.09], [4.07, 0.0, 16.29], [6.1, 2.03, 16.29], [6.1, 0.0, 17.49], [4.07, 2.03, 18.82], [6.1, 0.0, 20.57], [4.09, 2.06, 21.9], [4.1, 0.0, 23.04], [6.11, 2.05, 23.18], [6.11, 0.0, 24.34], [3.92, 1.88, 25.52], [6.1, 4.07, 6.77], [4.07, 6.1, 8.19], [4.07, 4.07, 9.42], [6.11, 6.1, 9.42], [6.1, 4.07, 10.64], [4.07, 6.1, 12.01], [6.1, 4.07, 13.76], [4.07, 6.1, 15.09], [4.07, 4.07, 16.29], [6.1, 6.1, 16.29], [6.1, 4.07, 17.49], [4.07, 6.1, 18.82], [6.1, 4.07, 20.57], [4.09, 6.08, 21.9], [4.09, 4.07, 23.18], [6.11, 6.09, 23.18], [6.11, 4.07, 24.43], [3.92, 6.26, 25.52], [3.42, 4.08, 39.26], [4.77, 2.72, 37.43], [3.41, 4.08, 35.5], [4.77, 2.72, 33.57], [3.41, 4.08, 31.64], [4.77, 2.73, 29.72], [3.4, 4.08, 27.91], [6.13, 4.08, 39.26], [7.48, 2.72, 37.43], [6.12, 4.08, 35.5], [7.48, 2.72, 33.57], [6.12, 4.08, 31.66], [7.47, 2.73, 29.72], [6.12, 4.08, 27.87], [0.7, 4.08, 39.26], [2.06, 2.72, 37.43], [0.7, 4.08, 35.5], [2.06, 2.72, 33.57], [0.7, 4.08, 31.65], [2.05, 2.73, 29.72], [0.71, 4.08, 27.91], [3.42, 1.36, 39.26], [4.77, 0.01, 37.43], [3.41, 1.37, 35.5], [4.77, 0.01, 33.57], [3.4, 1.36, 31.63], [4.77, 0.01, 29.72], [3.41, 1.37, 27.83], [6.13, 1.36, 39.26], [7.48, 0.01, 37.43], [6.12, 1.37, 35.5], [7.48, 0.01, 33.57], [6.12, 1.36, 31.64], [7.48, 0.01, 29.72], [6.12, 1.36, 27.91], [0.7, 1.36, 39.26], [2.06, 0.01, 37.43], [0.7, 1.37, 35.5], [2.06, 0.01, 33.57], [0.71, 1.36, 31.64], [2.05, 0.01, 29.65], [0.7, 1.37, 27.83], [3.42, 6.79, 39.26], [4.77, 5.43, 37.43], [3.41, 6.79, 35.5], [4.77, 5.44, 33.57], [3.4, 6.8, 31.63], [4.77, 5.43, 29.72], [3.41, 6.79, 27.83], [6.13, 6.79, 39.26], [7.48, 5.43, 37.43], [6.12, 6.79, 35.5], [7.48, 5.44, 33.57], [6.12, 6.8, 31.64], [7.47, 5.43, 29.72], [6.12, 6.8, 27.91], [0.7, 6.79, 39.26], [2.06, 5.43, 37.43], [0.7, 6.79, 35.5], [2.06, 5.44, 33.57], [0.71, 6.8, 31.64], [2.05, 5.43, 29.72], [0.7, 6.79, 27.82]], "largest_force_eV_per_A": 0.07}, "run_times": ["structure search with the learned potential PET-MAD and D3 (135 atoms): 184 s on 16 vCPUs (AMD EPYC).", "r²SCAN+rVV10 potentials and edges of a bulk crystal in our DFT code (6 atoms): 6 s on 16 vCPUs (AMD EPYC).", "HSE06 band edges of a bulk crystal in our DFT code (6 atoms): 62 s on 16 vCPUs (AMD EPYC).", "r²SCAN+rVV10 relaxation of a slab in our DFT code, 3 runs (63 to 135 atoms): 52 to 276 s each on 16 vCPUs (AMD EPYC).", "r²SCAN+rVV10 single point of a slab in our DFT code, 3 runs (63 to 135 atoms): 49 to 408 s each on 16 vCPUs (AMD EPYC)."]}